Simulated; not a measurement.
{"material": "amorphous Al₆₁Ta₂₈Si₁₁ oxide", "family": "silicate, aluminate and oxynitride glasses", "design": {"Al": 61, "Mg": 0, "Sr": 0, "La": 0, "Y": 0, "Sc": 0, "Ta": 28, "Ti": 0, "nitrogen": 0}, "nominal_atomic_percent": {"Al": 21.52, "Ta": 9.88, "Si": 3.88, "O": 64.73}, "method": "One small cell of this glass, which a learned potential quenched from the melt. r²SCAN in the DFT code relaxed the atoms without spin, in a cell whose volume the potential had set, and HSE06 was run on the result. A gap lies between a cell's highest filled and lowest empty levels at Γ, so tail and defect states count. The formation energy is from the elements' crystals and O₂ and N₂ molecules, with no correction. The quench is many orders of magnitude faster than any real melt's, and the glass has no hydrogen or pores, so a deposited film may be denser or lighter. This composition may crystallise or unmix when it is really melted.", "check_against_measurements": "None of these values has been checked against measurements.", "atoms_in_the_cell": {"Al": 16, "O": 50, "Si": 3, "Ta": 8}, "shows_crystalline_order": false, "formation_energy_ev_per_atom": -3.033, "r2scan_gap_ev": 4.214, "hse06_gap_ev": 5.362, "relaxation": {"converged": true, "steps": 9, "energy_change_ev": -0.19, "largest_force_left_ev_per_angstrom": 0.034}, "structure_from_the_learned_potential": {"cubic_cell_side_angstrom": 10.078, "positions_angstrom": {"Al": [[7.712, 3.03, 1.268], [7.524, 6.954, 3.587], [1.209, 6.927, 0.777], [2.252, 9.472, 2.53], [5.382, 2.146, 6.384], [6.11, 4.468, 3.678], [2.369, 8.796, 5.839], [0.817, 6.922, 3.795], [3.29, 6.458, 6.048], [5.493, 9.133, 6.519], [0.938, 2.463, 2.351], [7.882, 3.021, 8.465], [4.455, 5.625, 1.119], [2.275, 1.785, 0.117], [0.068, 4.231, 0.394], [0.599, 2.238, 8.049]], "O": [[1.066, 0.837, 9.127], [9.108, 6.934, 7.015], [7.817, 7.228, 9.254], [8.018, 1.495, 4.453], [5.893, 3.17, 4.978], [5.704, 6.826, 0.937], [2.204, 3.011, 8.59], [9.716, 5.953, 1.2], [7.676, 4.461, 0.189], [5.812, 0.553, 5.549], [1.615, 9.245, 7.281], [0.982, 5.444, 9.433], [6.022, 7.912, 3.705], [4.04, 8.128, 6.111], [7.279, 1.951, 10.005], [1.119, 1.921, 6.31], [1.808, 7.223, 5.279], [6.491, 0.222, 2.484], [3.203, 5.785, 7.631], [7.191, 5.46, 2.599], [3.884, 8.962, 2.109], [2.359, 3.241, 3.552], [4.415, 4.407, 9.948], [1.136, 8.314, 9.795], [3.645, 2.141, 6.224], [9.474, 4.095, 5.21], [4.968, 0.055, 7.863], [6.04, 9.451, 0.166], [6.191, 2.386, 7.901], [1.736, 5.594, 3.122], [4.006, 1.492, 0.044], [2.291, 9.855, 4.416], [6.855, 5.677, 4.964], [7.796, 4.482, 7.378], [8.889, 1.969, 7.189], [9.182, 6.766, 4.3], [0.579, 1.7, 3.939], [4.175, 1.444, 3.69], [9.247, 9.239, 8.274], [7.849, 7.852, 1.994], [9.609, 3.233, 9.085], [1.646, 3.33, 0.924], [6.968, 8.381, 7.005], [4.445, 4.861, 2.756], [2.882, 6.242, 0.676], [1.202, 8.03, 2.422], [1.787, 0.935, 1.738], [6.546, 2.998, 2.588], [3.575, 5.099, 5.052], [9.412, 3.09, 1.773]], "Si": [[8.241, 8.021, 7.899], [0.773, 9.333, 8.635], [2.996, 4.757, 3.609]], "Ta": [[2.755, 4.787, 9.115], [7.804, 6.299, 0.814], [5.599, 0.97, 9.359], [5.701, 8.604, 1.939], [6.102, 1.457, 3.786], [9.44, 2.223, 5.36], [8.425, 5.496, 6.002], [2.586, 1.714, 4.786]]}}, "structure_relaxed_by_dft": {"cubic_cell_side_angstrom": 10.078, "positions_angstrom": {"Al": [[7.699, 3.019, 1.262], [7.544, 6.939, 3.575], [1.205, 6.914, 0.738], [2.25, 9.443, 2.524], [5.388, 2.201, 6.39], [6.128, 4.454, 3.675], [2.347, 8.802, 5.833], [0.817, 6.896, 3.786], [3.316, 6.49, 6.036], [5.452, 9.202, 6.591], [0.907, 2.416, 2.311], [7.869, 3.01, 8.485], [4.459, 5.608, 1.082], [2.276, 1.791, 0.098], [0.076, 4.233, 0.393], [0.588, 2.239, 8.026]], "O": [[1.058, 0.845, 9.115], [9.067, 6.972, 6.978], [7.887, 7.207, 9.253], [8.016, 1.426, 4.496], [5.911, 3.186, 4.982], [5.708, 6.816, 0.93], [2.186, 3.027, 8.584], [9.7, 5.936, 1.199], [7.612, 4.457, 0.202], [5.805, 0.592, 5.599], [1.581, 9.218, 7.271], [0.992, 5.46, 9.438], [6.024, 7.877, 3.671], [4.033, 8.17, 6.123], [7.287, 1.935, 10.004], [1.127, 1.885, 6.279], [1.82, 7.224, 5.264], [6.519, 0.171, 2.538], [3.18, 5.811, 7.612], [7.21, 5.437, 2.613], [3.885, 8.922, 2.113], [2.452, 3.242, 3.573], [4.423, 4.421, 9.895], [1.128, 8.328, 9.797], [3.644, 2.199, 6.201], [9.432, 4.088, 5.201], [4.865, 0.102, 7.92], [6.039, 9.488, 0.185], [6.195, 2.381, 7.911], [1.755, 5.563, 3.149], [4.015, 1.527, 0.109], [2.277, 9.857, 4.409], [6.84, 5.722, 4.985], [7.815, 4.476, 7.381], [8.939, 1.982, 7.191], [9.193, 6.728, 4.285], [0.597, 1.749, 3.925], [4.202, 1.37, 3.7], [9.228, 9.264, 8.274], [7.853, 7.821, 1.984], [9.603, 3.24, 9.094], [1.633, 3.311, 0.924], [6.919, 8.434, 7.079], [4.469, 4.873, 2.732], [2.879, 6.212, 0.652], [1.214, 7.995, 2.415], [1.787, 0.907, 1.722], [6.539, 2.955, 2.597], [3.663, 5.147, 5.043], [9.399, 3.101, 1.762]], "Si": [[8.234, 8.041, 7.899], [0.753, 9.344, 8.639], [3.051, 4.773, 3.618]], "Ta": [[2.756, 4.806, 9.085], [7.804, 6.297, 0.808], [5.577, 0.988, 9.389], [5.699, 8.571, 1.926], [6.124, 1.421, 3.797], [9.43, 2.22, 5.353], [8.392, 5.506, 6.006], [2.608, 1.728, 4.768]]}}, "run_times": ["a learned potential's quench at 7 K/ps in LAMMPS, 4 melts to a run, 4 runs (397 to 402 atoms): 2,903 to 4,161 s each on 4 vCPUs (AMD EPYC).", "a learned potential's quench of 6 small cells in LAMMPS (82 atoms): 172 s on 4 vCPUs (Intel Xeon).", "r²SCAN relaxation, 6 runs (77 to 82 atoms): 26 to 54 s each on 16 vCPUs (AMD EPYC).", "r²SCAN single point, 6 runs (77 to 82 atoms): 6 to 12 s each on 16 vCPUs (AMD EPYC, Intel Xeon).", "HSE06 single point, 6 runs (77 to 82 atoms): 14 to 49 s each on 16 vCPUs (AMD EPYC, Intel Xeon)."]}